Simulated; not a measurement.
{"series": "Adsorption of the compounds MCl4 on hydroxylated hexagonal La₂O₃(0001), with 10.0 OH per nm²", "what_changes": "the central atom M", "about": "These values are gathered from the members' own records, and the series may have further members that aren't given here. A pair of members is compared in the methods that have both. The methods disagree on it if two put it in opposite orders, each by more than any stated margin, and it's otherwise too close to tell if one is within that margin. Signs are counted likewise. A percentage is null where the mean size is within the margin. Agreement between methods doesn't show that they're right.", "quantities": [{"quantity": "adsorption energy, in eV", "methods_and_checks": ["Plane-wave PAW DFT, with one adsorbate in a periodic slab's cell. A learned potential proposed the poses, r²SCAN+rVV10 relaxed the best, and the other functionals took its lowest structure, which they relaxed again on metals and left as it was elsewhere, so another form may be lower in them. Each value is for the lowest structure found in which the adsorbate stays whole, counted from the clean slab and the free adsorbate, and is negative for binding. A member that reacted in every start, or in effect in its lowest structure, is missing. Reactions weren't searched for and no barrier was calculated, so a member with no remark on a lower product may be only metastable too. Members can also differ in their cell, as each one's coverage shows, and unlike surfaces in their slab's thickness and in how fully they're ended."], "members": [{"member": "SiCl4", "note": "0.8 per nm²; Si bonded to the surface's O at 1.60 Å, hydrogen-bonded, with 1 O–H bond of the slab opened; counted from a metastable form of the clean slab; the search also met a lower product of a reaction, at -3.16 eV in r²SCAN+rVV10; its class is unchecked against measurements", "r²SCAN+rVV10": -2.57, "rev-vdW-DF2": -2.28, "RPBE-D3": -2.1, "HSE06-D3": -2.87, "ωB97M-V": -2.56}, {"member": "TiCl4", "note": "0.8 per nm²; Ti bonded to the surface's O at 1.69 Å, hydrogen-bonded, with 2 O–H bonds of the slab opened; counted from a metastable form of the clean slab; its class is unchecked against measurements", "r²SCAN+rVV10": -3.57, "rev-vdW-DF2": -3.18, "RPBE-D3": -3.22, "HSE06-D3": -4.01, "ωB97M-V": -3.67}, {"member": "ZrCl4", "note": "0.8 per nm²; Zr bonded to the surface's O at 1.97 Å, hydrogen-bonded, with 2 La–O and 1 O–H bonds of the slab opened; counted from a metastable form of the clean slab; its class is unchecked against measurements", "r²SCAN+rVV10": -3.88, "rev-vdW-DF2": -3.43, "RPBE-D3": -3.2, "HSE06-D3": -4.26, "ωB97M-V": -4.01}, {"member": "HfCl4", "note": "0.8 per nm²; Hf bonded to the surface's O at 1.97 Å, hydrogen-bonded, with 2 La–O and 1 O–H bonds of the slab opened; counted from a metastable form of the clean slab; its class is unchecked against measurements", "r²SCAN+rVV10": -3.93, "rev-vdW-DF2": -3.45, "RPBE-D3": -3.19, "HSE06-D3": -4.26, "ωB97M-V": -4.03}], "agreement": {"margin": 0.05, "all methods": {"on_each_member's_sign": {"agree": 4, "disagree": 0}, "on_each_pair's_order": {"agree": 3, "disagree": 0, "too_close_to_tell": 3}}, "rev-vdW-DF2 against r²SCAN+rVV10": {"on_each_member's_sign": {"agree": 4, "disagree": 0}, "on_each_pair's_order": {"agree": 5, "disagree": 0, "too_close_to_tell": 1}, "mean_difference": 0.402, "mean_absolute_difference_as_percent_of_the_mean_size": 11.5, "mean_absolute_difference_in_changes_between_members_as_percent_of_their_mean_size": 14.4}, "RPBE-D3 against r²SCAN+rVV10": {"on_each_member's_sign": {"agree": 4, "disagree": 0}, "on_each_pair's_order": {"agree": 3, "disagree": 0, "too_close_to_tell": 3}, "mean_difference": 0.56, "mean_absolute_difference_as_percent_of_the_mean_size": 16.1, "mean_absolute_difference_in_changes_between_members_as_percent_of_their_mean_size": 31.4}, "HSE06-D3 against r²SCAN+rVV10": {"on_each_member's_sign": {"agree": 4, "disagree": 0}, "on_each_pair's_order": {"agree": 5, "disagree": 0, "too_close_to_tell": 1}, "mean_difference": -0.362, "mean_absolute_difference_as_percent_of_the_mean_size": 10.4, "mean_absolute_difference_in_changes_between_members_as_percent_of_their_mean_size": 10.7}, "ωB97M-V against r²SCAN+rVV10": {"on_each_member's_sign": {"agree": 4, "disagree": 0}, "on_each_pair's_order": {"agree": 5, "disagree": 0, "too_close_to_tell": 1}, "mean_difference": -0.08, "mean_absolute_difference_as_percent_of_the_mean_size": 2.4, "mean_absolute_difference_in_changes_between_members_as_percent_of_their_mean_size": 9.6}}}]}